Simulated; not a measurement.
{"property": "local vibrational modes of a defect", "host": "wurtzite AlN", "formula": "AlN", "defect": "B on a site of Al paired with Sc on a site of Al", "symbol": "B_Al–Sc_Al", "charge": "+1", "space_group_of_the_host": "P6_3mc", "series": ["Local modes of B on a site of Al paired with another defect, in wurtzite AlN", "Local modes of B_Al–Sc_Al in wurtzite AlN, by charge", "Local modes of B_Al–Sc_Al(+1) across hosts"], "method": "Every value is calculated by DFT, and not measured, in the plane-wave PAW program VASP 6.6.1, and is in the meta-GGA r²SCAN unless it's under another method's name. The cell has 72 sites, on the lattice of r²SCAN in our DFT code, with one mean-value k-point, a cutoff of 500 eV and the PAW files Al, B_GW, N_GW_new and Sc_sv_GW. Its charge has a uniform background, and its forces no correction for that. Each run began with a rough one in PBEsol, from neutral atoms, whose mismatch in charge can set off a BRMIX warning there. The form and spin that it starts from were the lowest at this charge in HSE06, in a search of many sites, shapes and spins in our DFT code, on an earlier build, in which this charge is stable for some Fermi levels. That leaves out states whose carrier spreads into the host's bands. Such a search misses a lower form in about 4% of cases. r²SCAN relaxed that start, and moved the light atom (B#1) by ±0.02 Å along three axes. The other force constants began as the perfect supercell's in r²SCAN, with guessed springs for new bonds. Those that a local mode needs were then calculated, by further moves along it, until at least 95% of it lay along calculated moves. That analysis is by our own code. To compare methods, the screened hybrid HSE06 and the GGAs PBEsol and RPBE were each set to relax the defect in that cell, and to move it there along the highest of those modes, up to three (only the highest of a degenerate set), allowing for a small change in their shape. All keep that one lattice. Each method's own would change its values. There is no dispersion term, spin–orbit coupling, temperature or zero-point expansion of the lattice.", "lab_check": "For modes of heavier atoms, r²SCAN passed a check against 45 measured lines in semiconductors, with none in an oxide. It found no mode for one. Its harmonic values of the rest were 2.0% off on average and 9% at worst, and its changes between defects in one host were 8% off, with the right sign in 269 of the 270 that were over 3%. HSE06 was about 2% off, and PBEsol and RPBE 3 to 4% too low. Over both H and heavier atoms, 45 isotope shifts were 4.6% off. Most of the measured lines were read in abstracts, reviews and tables, and no mode in a gap of the host's bands was among them.", "known_error": "In 95 defects in oxides, nitrides and other crystals with wide gaps, a cell of about twice this size changed local modes by 0.5% on average and 2.6% at most, but for one that relaxed otherwise. A 2×2×2 k-mesh changed those of about 120 defects by 0.2% on average and 3% at most. Harder PAW files at 950 eV changed 115 defects' modes by 0.5% on average and 7% at most. Moving every atom changed three defects' by at most 0.2%. A mode near a band's edge can count as local in one cell and not in another, and one can be missed if it's weakly localised, above all in a gap, or if it lies mostly on a displaced neighbour. Under 1,000 cm⁻¹ HSE06's values, which come from its forces, are now and then rough. ", "definitions": "A local mode here lies outside the perfect crystal's phonon bands (over 1% above their top, or in a gap and 2.5% clear of them), and has at least 30% of its kinetic energy on the light atoms and their neighbours. The defect's other atoms may have modes of their own, which are given apart, and only where they were calculated and lie over 2% above the bands. The point group is that of the atoms within about 3 Å of the defect, to 0.05 Å. Modes that it makes degenerate are given as one, at their mean, since the cell's shape and its k-points can split them, and can lower the point group too. Wavenumbers are harmonic unless they're called anharmonic, and are for each element's commonest isotope. Whether a mode shows in infrared absorption or Raman scattering isn't calculated. A light atom's force constants and own wavenumbers are with every other atom held, along its three principal axes, and aren't lines of a spectrum. Its quartiles are those of the wavenumbers among which its kinetic energy along that axis is shared once all atoms move. Inside the host's bands these are rough, since they rest mostly on the perfect crystal's force constants, and are no sharp lines. A small v is a vacancy.", "structure_in_r²SCAN": {"shape": "One Sc lies on a 4-fold site of Al, with 4 N at 2.03 to 2.12 Å. One B lies 0.59 Å from a 4-fold site of Al, with 3 N at 1.48 to 1.53 Å. Those two atoms are 3.16 Å apart.", "point_group": "Cs", "atoms_Å": {"B#1": "0.000 0.000 0.000", "N#2": "-0.002 0.296 1.452", "N#3": "-1.341 -0.312 -0.669", "N#4": "1.345 -0.301 -0.669", "Sc#5": "0.003 2.286 2.183", "N#6": "0.005 2.628 -0.779"}, "largest_force_left_eV/Å": 0.002}, "electrons_in_r²SCAN": {"net_spin_μB": 1, "moments_in_the_atoms'_spheres_μB": {"N#6": 0.56}, "least_gap_within_one_spin_at_the_k_point_eV": 1.49, "energies_of_other_net_spins_above_it_unrelaxed_eV": {"3 μB": 5.2}}, "top_of_the_host's_phonon_bands_in_r²SCAN": "898 cm⁻¹, from the force constants of a perfect cell of 160 sites. Those lack the long-range field of the longest longitudinal optical waves, which may lie higher, or in a gap. Without that field a gap among the optical bands can also close, and a mode in it then isn't listed.", "local_modes": [{"r²SCAN_wavenumber_cm⁻¹": 1038, "degeneracy": 1, "lies": "16% above the host's phonon bands", "motion": "It mainly stretches N#2–B#1.", "shares_of_its_kinetic_energy": {"B#1": 0.62, "N#2": 0.27, "N#3": 0.02, "N#4": 0.02}, "moves_for_a_longest_of_1": {"B#1": "-0.01 -0.24 -0.97", "N#2": "0.00 0.11 0.58", "N#3": "0.03 0.03 0.15", "N#4": "-0.03 0.03 0.15"}, "changes_of_bonds_with_those_moves": {"B#1–N#2": 1.59, "B#1–N#3": -0.58, "B#1–N#4": -0.56}, "direction_of_B#1's_move": "14° from the c axis", "isotopes_in_r²SCAN": [{"change": "¹⁰B in place of ¹¹B at B#1", "wavenumber_cm⁻¹": 1070, "shift_cm⁻¹": 32.0}, {"change": "¹⁵N in place of ¹⁴N at N#2", "wavenumber_cm⁻¹": 1029, "shift_cm⁻¹": -9.0}], "by_method_cm⁻¹": {"r²SCAN": 1038, "HSE06": 1065, "PBEsol": 1041, "RPBE": 1042}, "methods'_range_as_%_of_their_mean": 2.6}, {"r²SCAN_wavenumber_cm⁻¹": 959, "degeneracy": 1, "lies": "7% above the host's phonon bands", "shares_of_its_kinetic_energy": {"B#1": 0.58, "N#3": 0.12, "N#4": 0.11, "N#2": 0.03}, "moves_for_a_longest_of_1": {"B#1": "1.00 0.00 0.00", "N#2": "-0.20 0.01 0.01", "N#3": "-0.38 -0.01 -0.12", "N#4": "-0.37 0.02 0.12"}, "changes_of_bonds_with_those_moves": {"B#1–N#3": 1.26, "B#1–N#4": -1.26}, "direction_of_B#1's_move": "90° from the c axis", "isotopes_in_r²SCAN": [{"change": "¹⁰B in place of ¹¹B at B#1", "wavenumber_cm⁻¹": 987, "shift_cm⁻¹": 28.0}], "by_method_cm⁻¹": {"r²SCAN": 959, "HSE06": 990, "PBEsol": 969, "RPBE": 967}, "methods'_range_as_%_of_their_mean": 3.3}], "light_atoms_in_r²SCAN": [{"atom": "B#1", "neighbours_Å": {"N#2": 1.482, "N#3": 1.531, "N#4": 1.532}, "principal_axes": [{"axis": "-0.02 -0.24 -0.97", "force_constant_eV/Å²": 31.5, "own_wavenumber_cm⁻¹": 881, "quartiles_cm⁻¹": [540, 1040, 1040]}, {"axis": "-1.00 0.00 0.02", "force_constant_eV/Å²": 26.8, "own_wavenumber_cm⁻¹": 814, "quartiles_cm⁻¹": [520, 960, 960]}, {"axis": "0.00 -0.97 0.24", "force_constant_eV/Å²": 17.0, "own_wavenumber_cm⁻¹": 648, "quartiles_cm⁻¹": [520, 710, 770]}]}], "bonds_by_method_Å": {"mean from B#1 to N#2, N#3 and N#4": {"r²SCAN": 1.515, "HSE06": 1.51, "PBEsol": 1.513, "RPBE": 1.515}}, "host_crystal": {"primitive_cell_Å": ["3.1071 0.0000 0.0000", "-1.5536 2.6908 0.0000", "0.0000 0.0000 4.9789"], "supercell_matrices": {"72 sites": [[-3, -1, -1], [3, 1, -1], [0, -3, 1]]}}, "run_times": ["r²SCAN relaxation, force constants and local modes, in VASP, in the small cell (72 atoms): 4,229 s on 16 vCPUs (AMD EPYC).", "HSE06 relaxation and displacements, in VASP, in the small cell (72 atoms): 1,252 s on 32 vCPUs (AMD EPYC).", "PBEsol relaxation and displacements, in VASP, in the small cell (72 atoms): 428 s on 16 vCPUs (Intel Xeon).", "RPBE relaxation and displacements, in VASP, in the small cell (72 atoms): 445 s on 16 vCPUs (AMD EPYC).", "r²SCAN single point at another spin, in VASP, in the small cell (72 atoms): 166 s on 16 vCPUs (AMD EPYC)."]}